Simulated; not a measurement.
{"reaction": "InF3 + SiCl4 → InClF2 + SiCl3F", "what": "Exchange of ligands in the gas: F on In changes places with Cl on the Si of SiCl4.", "about": "One reaction of two uncharged molecules in the gas. The first is a precursor for atomic layer or chemical vapour deposition, a fragment of one or the product of its earlier exchanges, and the other a co-reactant, etchant, by-product or radical that it may meet. Such reactions run where doses overlap, and are only analogues of those on a surface. The reaction was listed by rule, so the same pair may react faster in another way, and its molecules may never have been made. Each is taken as a monomer, though some, such as BH3 and many of Al's, dimerise. Formulas show which atoms are joined, and no multiple bonds.", "method": {"program": "PySCF 2.15.1, in Gaussian basis sets with density fitting. Elements beyond Kr have scalar-relativistic core potentials, and lighter ones no relativity.", "search": "The learned potential OrbMol-v2 searched each molecule's shapes, conformers and spins. It sought the path from random guesses with the bonds half made, and by drawing the free molecules together, and followed each saddle down on both sides. Isomers of one complex are taken to interconvert freely.", "structures": "The lowest few forms of each molecule and the lowest path's saddles were relaxed in ωB97X-D3(BJ), in def2-TZVP with def2-SVP on C and H. So were that path's intermediates, and the reactants' complex and the deepest one where the potential binds them by over 34 kJ/mol, in one whole spin. That functional also gave the harmonic vibrations (by finite differences), the dipoles, the Mayer bond orders and the Hirshfeld charges, whose free atoms are spherical, spin-restricted Hartree–Fock ones.", "energies": "Single points on those structures in def2-TZVPD, with no counterpoise correction. ωB97M-V is the main method, and each molecule has the spin that is lowest in it. Open shells are unrestricted, and so is a singlet saddle, pair's complex or molecule with a partly filled d shell, where ωB97X-D3(BJ) finds that lower. Those states were tested for stability only in that functional, from which the others start. The d⁰ molecules of Cr, Ru and Os were tested too, unless a doubt says otherwise, but are taken as open shells only where all four functionals prefer that by 8 kJ/mol or more, since exact exchange favours it. Other singlet molecules are restricted and untested. r²SCAN has no exact exchange, and usually puts barriers too low. Spin–orbit coupling is left out, but for the levels of free O, OH and halogen atoms, which are from separate first-order PBE0 runs in our DFT code.", "CCSD(T)": "On restricted Hartree–Fock orbitals with a frozen core, in def2-TZVPP, plus MP2's change on going to def2-QZVPP. It isn't extrapolated to a complete basis. Transition metals' outer s and p shells, and the d shells of Ga to Br and In to I, are correlated in these valence bases with no counterpoise correction, which overbinds their saddles and complexes (by up to 26 kJ/mol, or 39%, in a few tests in MP2).", "thermal_terms": "Ideal gases at 1 bar, of rigid rotors with unscaled harmonic vibrations, each in one conformer. The entropy of modes under about 100 cm⁻¹ is damped by Grimme's formula. All the methods share these terms.", "rates": "Transition-state theory from the free reactants over each saddle, with Eckart's tunnelling. That is in series with their meeting, as hard spheres 5 Å across, and with the products' parting, by detailed balance with such a meeting (or for a single product, with its falling apart at kT/h). They're forward rates, in the limit of high pressure, with any complex in a steady state. An error of 10 kJ/mol changes one eightfold at 300 °C. The shared entropies' error can be tenfold too, and isn't in the spread."}, "known_errors": ["Against measurements on small molecules, ωB97M-V missed three of our five marks. Its reaction enthalpies are off by 7 kJ/mol on average (8%) in 27 cases with no transition metal, which passed, and by 20 (24%) in 14 with one, which missed. Its 16 rates of abstraction are off threefold on average, which passed. Its 12 other rates are off twentyfold, and their changes between like cases by 106%, which missed. The worst are its only two of transition metals: Ti(NMe2)4 with NH3 is ten million times too slow, for no known reason, and Fe(CO)4 with H2, which changes spin, 20,000 times too fast. Its 20 activation energies are off by 7 kJ/mol (42%), which missed. In that order CCSD(T), which lacks that Ti case, is off by 6%, 16%, elevenfold, eightfold and 21%. Four more cases have no calculated rate. Nearly all the rates are of silanes and germanes, and none is of Mo, W, Ru, Rh or Ir, nor of an exchange between centres, a silylation, an addition to an oxo or a transfer of O.", "In 47 random cases with a rate, most of them small, a separate search from other random starts gave one over ten times higher in 1 (2%), by 300,000 times, and over ten times lower in 2.", "DFT refines only the potential's lowest saddle for a stage, unless that fails. "], "molecules": {"InF3": {"spin": "singlet", "reacting_bonds": ["In–F 1.92 Å, order 0.91"], "charges_e": ["In +0.99"], "dipole_D": 0.01, "symmetry_number": 6}, "SiCl4": {"spin": "singlet", "reacting_bonds": ["Si–Cl 2.02 Å, order 1.25"], "charges_e": ["Si +0.34"], "dipole_D": 0.01, "symmetry_number": 12}, "InClF2": {"spin": "singlet", "reacting_bonds": ["In–Cl 2.27 Å, order 1.09"], "charges_e": ["In +0.87"], "dipole_D": 1.14, "symmetry_number": 2}, "SiCl3F": {"spin": "singlet", "reacting_bonds": ["Si–F 1.58 Å, order 1.18"], "charges_e": ["Si +0.42"], "dipole_D": 0.54, "symmetry_number": 3}}, "reaction_enthalpy_at_298_K_kJ_mol": {"ωB97M-V": -112.7, "PW6B95-D3(BJ)": -113.1, "PBE0-D3(BJ)": -109.5, "r²SCAN-D4": -112.8, "CCSD(T)": -116.9, "range": "7.4 kJ/mol, 7% of their mean size", "signs": "agree"}, "of_which_zero_point_kJ_mol": 1.7, "reaction_entropy_at_298_K_J_mol_K": 18.4, "ωB97M-V_reaction_free_energy_at_1_bar_kJ_mol": {"100 °C": -119.5, "200 °C": -121.3, "300 °C": -123.0, "400 °C": -124.7}, "paths": [{"whole_spin": "singlet", "tries": 240, "path": "The lowest found. A lower one may exist.", "stages": [{"saddle_between": "the reactants' complex and an intermediate with both the old and the new bonds, by descents in DFT", "imaginary_mode_cm-1": "124i", "enthalpy_over_the_free_reactants_at_298_K_kJ_mol": {"ωB97M-V": -26.8, "PW6B95-D3(BJ)": -25.7, "PBE0-D3(BJ)": -22.0, "r²SCAN-D4": -26.7, "CCSD(T)": -23.7, "range": "4.8 kJ/mol, 19% of their mean size", "signs": "agree"}, "of_which_zero_point_kJ_mol": 2.2, "entropy_at_298_K_J_mol_K": -156.3, "parting": ["In–F 2.00 Å, order 0.58", "Si–Cl 2.15 Å, order 0.91"], "forming": ["In–Cl 2.54 Å, order 0.40", "Si–F 2.26 Å, order 0.27"], "charge_on_the_first_reactants_atoms_e": -0.13, "structure_Å": "In 0.00 0.00 0.00; F 1.20 1.21 1.04; F -1.86 0.50 -0.04; F 0.86 -0.98 -1.41; Cl 3.58 0.27 2.09; Si 1.78 0.22 2.99; Cl 2.17 -0.84 4.70; Cl 0.91 1.89 3.70; Cl 0.42 -1.23 2.18"}], "lowest_complexes_found": [{"what": "the products' complex", "enthalpy_over_the_free_reactants_at_298_K_kJ_mol": {"ωB97M-V": -150.6, "PW6B95-D3(BJ)": -148.7, "PBE0-D3(BJ)": -142.1, "r²SCAN-D4": -151.4, "range": "9.3 kJ/mol, 6% of their mean size", "signs": "agree"}, "entropy_at_298_K_J_mol_K": -133.8, "parting": ["In–F 2.36 Å, order 0.14", "Si–Cl 5.15 Å, order 0.00"], "forming": ["In–Cl 2.28 Å, order 1.07", "Si–F 1.63 Å, order 0.96"], "charge_on_the_first_reactants_atoms_e": -0.08}, {"what": "the reactants' complex", "enthalpy_over_the_free_reactants_at_298_K_kJ_mol": {"ωB97M-V": -38.6, "PW6B95-D3(BJ)": -38.2, "PBE0-D3(BJ)": -35.5, "r²SCAN-D4": -40.9, "range": "5.4 kJ/mol, 14% of their mean size", "signs": "agree"}, "entropy_at_298_K_J_mol_K": -132.5, "parting": ["In–F 1.94 Å, order 0.82", "Si–Cl 2.09 Å, order 1.02"], "forming": ["In–Cl 2.67 Å, order 0.29", "Si–F 3.37 Å, order 0.02"], "charge_on_the_first_reactants_atoms_e": -0.28}]}], "rates": {"°C": [100, 200, 300, 400], "log10_rate_constant_cm3_per_molecule_and_s": {"ωB97M-V": [-11.0, -11.7, -12.1, -12.4], "PW6B95-D3(BJ)": [-11.1, -11.8, -12.2, -12.5], "PBE0-D3(BJ)": [-11.6, -12.2, -12.6, -12.8], "r²SCAN-D4": [-11.0, -11.7, -12.1, -12.4], "CCSD(T)": [-11.4, -12.0, -12.4, -12.7], "range": [0.6, 0.5, 0.5, 0.4]}, "ωB97M-V_log10_chance_per_collision": [-1.4, -2.1, -2.6, -2.9], "ωB97M-V_limited_at_300_°C_by": "a saddle", "ωB97M-V_tunnelling_factor_at_the_highest_saddle": [1.0, 1.0, 1.0, 1.0]}, "doubts": ["Some of these results are doubtful; see the notes after them."], "notes_on_the_results": {"doubts": ["In DFT the singlet path stops at an intermediate, and the rest of the way wasn't followed, so a higher saddle may have been missed.", "Its highest saddle lies below the free reactants in electronic energy, where transition-state theory overstates the rate. No barrier was sought on the way into the complex before it."]}, "run_times": ["search over shapes, conformers and spins, with the learned potential OrbMol-v2, 4 runs (4 to 5 atoms): 10 to 21 s each on 4 vCPUs (AMD EPYC, Intel Xeon).", "ωB97X-D3(BJ) relaxations and vibrations, and single points in four functionals, in PySCF, 2 runs (4 atoms): 51 to 86 s each on 4 vCPUs (AMD EPYC).", "ωB97X-D3(BJ) relaxations and vibrations, and single points in four functionals, in PySCF, 2 runs (5 atoms): 98 to 105 s each on 8 vCPUs (AMD EPYC).", "search for a reaction's path, with the learned potential OrbMol-v2, 2 runs (9 atoms): 324 to 326 s each on 16 vCPUs (AMD EPYC).", "ωB97X-D3(BJ) saddle search and vibrations, and single points in four functionals, in PySCF (9 atoms): 1,711 s on 16 vCPUs (AMD EPYC).", "ωB97X-D3(BJ) relaxation of a complex, its vibrations, and single points in four functionals, in PySCF, 2 runs (9 atoms): 721 to 745 s each on 16 vCPUs (AMD EPYC).", "CCSD(T) in a triple-zeta basis, and MP2 in that and a quadruple-zeta one, in PySCF (9 atoms): 1,344 s on 32 vCPUs (AMD EPYC).", "CCSD(T) in a triple-zeta basis, and MP2 in that and a quadruple-zeta one, in PySCF (4 atoms): 72 s on 4 vCPUs (AMD EPYC).", "CCSD(T) in a triple-zeta basis, and MP2 in that and a quadruple-zeta one, in PySCF, 3 runs (4 to 5 atoms): 62 to 212 s each on 8 vCPUs (AMD EPYC)."]}